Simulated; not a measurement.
{"series": "Ordered monolayers: R–COOH → RCOO* + ½ H₂; bare ZrN(100); 3.18 molecules per nm²", "what_changes": "the tail", "about": "These values are gathered from the members' own records, and the series may have further members that aren't given here. A pair of members is compared in the methods that have both. The methods disagree on it if two put it in opposite orders, each by more than any stated margin, and it's otherwise too close to tell if one is within that margin. Signs are counted likewise. A percentage is null where the mean size is within the margin. Agreement between methods doesn't show that they're right.", "quantities": [{"quantity": "the energy of the equation, per molecule, in eV", "methods_and_checks": ["Plane-wave PAW DFT in VASP 6.6.1, at 0 K with no vibrations. rev-vdW-DF2 relaxed the structures, and r²SCAN+rVV10, optB88-vdW and BEEF-vdW are single points on those. This slab is thin: with four more planes, one layer's change of work function went from 0.13 to 0.28 eV, and the energy moved by at most 0.05 eV (4%). These calculations missed our marks against measured monolayers, as their changes of work function are off by 69 to 87%, mostly too negative, and their energies are unchecked. A second, harder search of 55 random layers found a packing over 0.1 eV lower for 3 of them, by up to 0.3 eV (16%). It moved their changes of work function, which depend strongly on the packing, by about 0.14 eV (12%) on average, and by up to 1.6 eV."], "members": [{"member": "R = butyl", "rev-vdW-DF2": -3.28, "r²SCAN+rVV10": -3.58, "optB88-vdW": -3.62, "BEEF-vdW": -2.97}, {"member": "R = phenyl", "rev-vdW-DF2": -3.28, "r²SCAN+rVV10": -3.62, "optB88-vdW": -3.59, "BEEF-vdW": -2.91}, {"member": "R = octyl", "rev-vdW-DF2": -3.47, "r²SCAN+rVV10": -3.72, "optB88-vdW": -3.9, "BEEF-vdW": -3.33}, {"member": "R = 1H,1H,2H,2H-perfluorodecyl", "rev-vdW-DF2": -3.5, "r²SCAN+rVV10": -3.92, "optB88-vdW": -4.19, "BEEF-vdW": -3.59}, {"member": "R = dodecyl", "rev-vdW-DF2": -3.78, "r²SCAN+rVV10": -4.01, "optB88-vdW": -4.35, "BEEF-vdW": -3.63}, {"member": "R = octadecyl", "rev-vdW-DF2": -4.26, "r²SCAN+rVV10": -4.56, "optB88-vdW": -5.06, "BEEF-vdW": -3.79}], "agreement": {"margin": 0.1, "all methods": {"on_each_member's_sign": {"agree": 6, "disagree": 0}, "on_each_pair's_order": {"agree": 11, "disagree": 0, "too_close_to_tell": 4}}, "r²SCAN+rVV10 against rev-vdW-DF2": {"on_each_member's_sign": {"agree": 6, "disagree": 0}, "on_each_pair's_order": {"agree": 11, "disagree": 0, "too_close_to_tell": 4}, "mean_difference": -0.307, "mean_absolute_difference_as_percent_of_the_mean_size": 8.5, "mean_absolute_difference_in_changes_between_members_as_percent_of_their_mean_size": 19.0}, "optB88-vdW against rev-vdW-DF2": {"on_each_member's_sign": {"agree": 6, "disagree": 0}, "on_each_pair's_order": {"agree": 13, "disagree": 0, "too_close_to_tell": 2}, "mean_difference": -0.523, "mean_absolute_difference_as_percent_of_the_mean_size": 14.6, "mean_absolute_difference_in_changes_between_members_as_percent_of_their_mean_size": 56.6}, "BEEF-vdW against rev-vdW-DF2": {"on_each_member's_sign": {"agree": 6, "disagree": 0}, "on_each_pair's_order": {"agree": 12, "disagree": 0, "too_close_to_tell": 3}, "mean_difference": 0.225, "mean_absolute_difference_as_percent_of_the_mean_size": 7.1, "mean_absolute_difference_in_changes_between_members_as_percent_of_their_mean_size": 56.8}}}, {"quantity": "the change of work function, in eV", "methods_and_checks": ["Plane-wave PAW DFT in VASP 6.6.1, at 0 K with no vibrations. rev-vdW-DF2 relaxed the structures, and r²SCAN+rVV10, optB88-vdW and BEEF-vdW are single points on those. This slab is thin: with four more planes, one layer's change of work function went from 0.13 to 0.28 eV, and the energy moved by at most 0.05 eV (4%). These calculations missed our marks against measured monolayers, as their changes of work function are off by 69 to 87%, mostly too negative, and their energies are unchecked. A second, harder search of 55 random layers found a packing over 0.1 eV lower for 3 of them, by up to 0.3 eV (16%). It moved their changes of work function, which depend strongly on the packing, by about 0.14 eV (12%) on average, and by up to 1.6 eV."], "members": [{"member": "R = butyl", "rev-vdW-DF2": 0.08, "r²SCAN+rVV10": 0.17, "optB88-vdW": 0.13, "BEEF-vdW": 0.15}, {"member": "R = phenyl", "rev-vdW-DF2": 0.22, "r²SCAN+rVV10": 0.36, "optB88-vdW": 0.28, "BEEF-vdW": 0.32}, {"member": "R = octyl", "rev-vdW-DF2": 0.08, "r²SCAN+rVV10": 0.17, "optB88-vdW": 0.13, "BEEF-vdW": 0.16}, {"member": "R = 1H,1H,2H,2H-perfluorodecyl", "rev-vdW-DF2": 1.14, "r²SCAN+rVV10": 1.23, "optB88-vdW": 1.19, "BEEF-vdW": 1.24}, {"member": "R = dodecyl", "rev-vdW-DF2": 0.08, "r²SCAN+rVV10": 0.19, "optB88-vdW": 0.14, "BEEF-vdW": 0.15}, {"member": "R = octadecyl", "rev-vdW-DF2": 0.16, "r²SCAN+rVV10": 0.26, "optB88-vdW": 0.22, "BEEF-vdW": 0.25}], "agreement": {"margin": 0.3, "all methods": {"on_each_member's_sign": {"agree": 1, "disagree": 0, "too_close_to_tell": 5}, "on_each_pair's_order": {"agree": 5, "disagree": 0, "too_close_to_tell": 10}}, "r²SCAN+rVV10 against rev-vdW-DF2": {"on_each_member's_sign": {"agree": 1, "disagree": 0, "too_close_to_tell": 5}, "on_each_pair's_order": {"agree": 5, "disagree": 0, "too_close_to_tell": 10}, "mean_difference": 0.103, "mean_absolute_difference_as_percent_of_the_mean_size": null, "mean_absolute_difference_in_changes_between_members_as_percent_of_their_mean_size": 5.5}, "optB88-vdW against rev-vdW-DF2": {"on_each_member's_sign": {"agree": 1, "disagree": 0, "too_close_to_tell": 5}, "on_each_pair's_order": {"agree": 5, "disagree": 0, "too_close_to_tell": 10}, "mean_difference": 0.055, "mean_absolute_difference_as_percent_of_the_mean_size": null, "mean_absolute_difference_in_changes_between_members_as_percent_of_their_mean_size": 1.6}, "BEEF-vdW against rev-vdW-DF2": {"on_each_member's_sign": {"agree": 1, "disagree": 0, "too_close_to_tell": 5}, "on_each_pair's_order": {"agree": 5, "disagree": 0, "too_close_to_tell": 10}, "mean_difference": 0.085, "mean_absolute_difference_as_percent_of_the_mean_size": null, "mean_absolute_difference_in_changes_between_members_as_percent_of_their_mean_size": 4.3}}}]}